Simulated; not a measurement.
{"material": "F-43m AlP(110) on Cmc2₁ Ag₂GeS₃(100)", "family": "junctions of semiconductors and insulators", "design": {"substrate": "Ag2GeS3", "film": "AlP", "fit": 1}, "method": "One abrupt interface between two stoichiometric slabs in vacuum, at 0 K, with the film strained to the substrate. Indices are on the axes of each space group's standard setting. Each crystal was relaxed beforehand in r²SCAN+rVV10 in VASP. The learned potential PET-MAD ranked its faces and endings, and with D3 chose the arrangement, and but for magnetic metals and some other magnets set the film's thinning and inner displacements and each slab's far face, which DFT holds as they are. r²SCAN+rVV10 in our DFT code (PAW, 480 eV, dipole correction) relaxed up to 6 Å on each side of the interface, and the same atoms of each slab alone, for up to three pairs of endings. The values are those of the pair with the highest work of separation less the cost of its two cuts, which is the potential's less what the bare slabs gain in DFT. Band edges are those of the unstrained bulk crystals in HSE06, plus any spin–orbit shift from r²SCAN in VASP, lined up by the atoms' potentials in each slab's middle, and followed to the interface along any field there.", "check_against_measurements": {"summary": "The valence offsets were compared with published measurements on 103 pairs, whatever face was measured, and the conduction offsets on 40, many of them derived from measured gaps. They were 0.91 and 0.93 eV off (root mean square). Half of the valence offsets were within 0.38 eV, but 19 missed by over 1 eV, and the worst by 3.9 eV. Sorted afterwards, those with a face that is said to be made neutral by a partly filled plane, or with a warning of a field, did no better than predicting no change, and those with a gap of over 6 eV were about 1.2 eV off. The work and the dipole are unchecked. About a fifth of the library was added after this comparison: most of its magnets, ordered alloys and semimetals, every crystal of over 24 atoms, and those with Pr, Nd or a noble gas.", "properties": {"valence offset": {"bar": "missed, with a mean error in a change of 0.92 eV, against a bar of 0.35 and 1.76 for predicting no change", "least_change_taken_as_resolved": "0.95 eV"}, "conduction offset": {"bar": "missed, with a mean error in a change of 0.70 eV, against a bar of 0.35 and 1.42 for predicting no change", "least_change_taken_as_resolved": "0.95 eV"}}}, "known_limit": "Our DFT code often warns that a k-mesh, which is shifted off Γ, lacks the crystal's symmetry. For 107 bulk crystals with that warning, the HSE06 gaps were within 0.1 eV of VASP's. Its effect on the slabs is untested.", "warnings": ["Nothing tests how far the two crystals would react in time, or whether this interface could be grown. Other faces, endings or oxygen contents can give very different values."], "caution": "Some of these results are doubtful; see the notes after them.", "substrate": {"formula": "Ag2GeS3", "space_group": "Cmc2_1", "lattice_lengths_A": [11.71, 6.995, 6.43], "face": "(100)", "cells_in_the_ending": 1, "outer_planes_before_relaxing": "Ag₂S₂, Ge₂S₂ at 1.8 Å", "on_the_relaxed_bare_face": "each element's outermost atom lies at a depth of 0.0 Å for S, 0.7 Å for Ag and 1.9 Å for Ge", "hse06_gap_eV": 1.62, "r2scan_rvv10_gap_without_spin_orbit_coupling_eV": 0.92, "spin_orbit_coupling_included": true, "bare_ionisation_energy_eV": 6.19, "bare_electron_affinity_eV": 4.57}, "film": {"formula": "AlP", "space_group": "F-43m", "lattice_lengths_A": [5.464, 5.464, 5.464], "face": "(110)", "cells_in_the_ending": 1, "outer_planes_before_relaxing": "AlP, AlP at 1.9 Å", "on_the_relaxed_bare_face": "each element's outermost atom lies at a depth of 0.0 Å for P and 0.6 Å for Al", "note": "The lattice lengths are the unstrained crystal's, and the bare levels the strained film's.", "hse06_gap_eV": 2.27, "r2scan_rvv10_gap_without_spin_orbit_coupling_eV": 1.86, "spin_orbit_coupling_included": false, "bare_ionisation_energy_eV": 6.46, "bare_electron_affinity_eV": 4.19}, "fit": "6 cells of AlP(110) on 3 of Ag₂GeS₃(100), with [1-1-2] along [010], in 134.9 Å² and 264 atoms; the film is strained by +4.5% and +1.9% in the plane and −1.6% along its normal", "values": {"valence_offset_eV": 0.04, "conduction_offset_eV": 0.68, "work_of_separation_J_per_m2": 0.69, "shortest_distance_across_A": 2.3, "interface_dipole_eV": 0.31, "alignment": "between types I and II, as the two valence edges are nearly level"}, "standard_errors": {}, "definitions": {"valence_offset_eV": "The film's valence edge less the substrate's.", "conduction_offset_eV": "The film's conduction edge less the substrate's.", "work_of_separation_J_per_m2": "The energy to part the interface into two relaxed slabs, with the film still strained.", "shortest_distance_across_A": "The shortest distance between an atom of the substrate and one of the film.", "interface_dipole_eV": "How far joining raises the film's levels against the substrate's, from where a common vacuum level puts them."}, "search": ["the learned potential PET-MAD, with D3's dispersion, relaxed 32 placings, and has a work of separation of 0.71 J/m² for this one", "Ag₂GeS₃ ends, before relaxing and in one cell of its face, in Ag₂S₂, Ge₂S₂ at 1.8 Å", "AlP ends, before relaxing and in one cell of its face, in AlP, AlP at 1.9 Å"], "other_endings": [], "bonding": "shortest distance across 2.30 Å (Al–S, the film's atom first); contacts within 1.17 times their covalent radii and 0.7 Å of both atoms' shortest: Al–S 3.7 per nm² at 2.30–2.40 Å, P–Ag 4.4 per nm² at 2.37–2.60 Å, Al–Ag 0.7 per nm² at 2.67 Å", "structure": {"cell_A": [[0.0, 6.995, 0.0], [-19.291, 0.0, 0.0], [0.0, 0.0, 53.76]], "symbols": "S S Ag Ag Ge Ge S S Ag Ag S S S S Ag Ag Ge Ge S S Ag Ag S S S S Ag Ag Ge Ge S S Ag Ag S S S S Ag Ag Ge Ge S S Ag Ag S S S S Ag Ag Ge Ge S S Ag Ag S S S S Ag Ag Ge Ge S S Ag Ag S S S S Ag Ag Ge Ge S S Ag Ag S S S S Ag Ag Ge Ge S S Ag Ag S S S S Ag Ag Ge Ge S S Ag Ag S S S S Ag Ag Ge Ge S S Ag Ag S S S S Ag Ag Ge Ge S S Ag Ag S S S S Ag Ag Ge Ge S S Ag Ag S S Al P Al P Al P Al P Al P Al P Al P Al P Al P Al P Al P Al P Al P Al P Al P Al P Al P Al P Al P Al P Al P Al P Al P Al P Al P Al P Al P Al P Al P Al P Al P Al P Al P Al P Al P Al P Al P Al P Al P Al P Al P Al P Al P Al P Al P Al P Al P Al P Al P Al P Al P Al P Al P Al P Al P Al P Al P Al P Al P Al P", "substrate_atoms": 144, "positions_from_the_learned_potential_A": [[-12.13, 2.04, 6.66], [-8.92, 4.96, 6.66], [-9.84, 2.77, 7.31], [-6.64, 4.23, 7.31], [-9.44, 5.89, 8.54], [-12.65, 1.11, 8.55], [-11.76, 6.01, 8.61], [-8.55, 0.99, 8.62], [-6.42, 4.48, 10.4], [-9.64, 2.52, 10.39], [-8.9, 4.89, 10.41], [-12.12, 2.11, 10.41], [-12.15, 5.64, 12.58], [-8.93, 1.36, 12.58], [-9.65, 5.96, 12.62], [-6.44, 1.04, 12.62], [-9.46, 2.38, 14.43], [-12.68, 4.62, 14.43], [-11.8, 2.51, 14.43], [-8.59, 4.49, 14.43], [-6.44, 1.04, 16.23], [-9.65, 5.96, 16.23], [-8.93, 1.36, 16.27], [-12.15, 5.64, 16.27], [-12.15, 2.14, 18.44], [-8.93, 4.86, 18.44], [-9.65, 2.46, 18.48], [-6.44, 4.53, 18.48], [-9.46, 5.87, 20.28], [-12.68, 1.12, 20.28], [-11.8, 6.01, 20.28], [-8.59, 0.99, 20.28], [-6.44, 4.53, 22.08], [-9.65, 2.46, 22.08], [-8.93, 4.86, 22.13], [-12.15, 2.14, 22.13], [-12.03, 5.25, 24.49], [-8.7, 1.26, 24.19], [-9.71, 6.05, 24.25], [-6.13, 1.16, 24.46], [-9.49, 2.1, 26.02], [-12.63, 3.86, 26.06], [-11.75, 1.82, 25.92], [-8.71, 4.29, 25.93], [-6.49, 1.49, 28.2], [-9.82, 4.81, 28.05], [-8.89, 0.92, 27.78], [-12.31, 4.55, 28.15], [-5.7, 2.04, 6.66], [-2.49, 4.96, 6.66], [-3.41, 2.77, 7.31], [-0.21, 4.23, 7.31], [-3.01, 5.89, 8.54], [-6.22, 1.11, 8.55], [-5.33, 6.01, 8.61], [-2.12, 0.99, 8.62], [-19.28, 4.48, 10.4], [-3.21, 2.52, 10.39], [-2.47, 4.89, 10.41], [-5.69, 2.11, 10.41], [-5.72, 5.64, 12.58], [-2.5, 1.36, 12.58], [-3.22, 5.96, 12.62], [-0.01, 1.04, 12.62], [-3.03, 2.38, 14.43], [-6.25, 4.62, 14.43], [-5.37, 2.51, 14.43], [-2.15, 4.49, 14.43], [-0.01, 1.04, 16.23], [-3.22, 5.96, 16.23], [-2.5, 1.36, 16.27], [-5.72, 5.64, 16.27], [-5.72, 2.14, 18.44], [-2.5, 4.86, 18.44], [-3.22, 2.46, 18.48], [-0.01, 4.53, 18.48], [-3.03, 5.87, 20.28], [-6.25, 1.12, 20.28], [-5.37, 6.01, 20.28], [-2.15, 0.99, 20.28], [-0.01, 4.53, 22.08], [-3.22, 2.46, 22.08], [-2.5, 4.86, 22.13], [-5.72, 2.14, 22.13], [-5.85, 5.7, 24.29], [-2.4, 2.02, 24.56], [-3.45, 6.8, 23.7], [-19.28, 1.45, 24.46], [-3.09, 3.36, 26.15], [-6.43, 4.75, 26.15], [-5.34, 2.77, 26.2], [-2.67, 5.56, 25.81], [-18.69, 3.8, 27.84], [-3.31, 6.01, 28.27], [-2.26, 3.45, 28.21], [-5.86, 5.98, 27.93], [-18.56, 2.04, 6.66], [-15.35, 4.96, 6.66], [-16.27, 2.77, 7.31], [-13.07, 4.23, 7.31], [-15.87, 5.89, 8.54], [-19.08, 1.11, 8.55], [-18.19, 6.01, 8.61], [-14.98, 0.99, 8.62], [-12.85, 4.48, 10.4], [-16.07, 2.52, 10.39], [-15.33, 4.89, 10.41], [-18.55, 2.11, 10.41], [-18.58, 5.64, 12.58], [-15.36, 1.36, 12.58], [-16.08, 5.96, 12.62], [-12.87, 1.04, 12.62], [-15.89, 2.38, 14.43], [-19.11, 4.62, 14.43], [-18.23, 2.51, 14.43], [-15.02, 4.49, 14.43], [-12.87, 1.04, 16.23], [-16.08, 5.96, 16.23], [-15.36, 1.36, 16.27], [-18.58, 5.64, 16.27], [-18.58, 2.14, 18.44], [-15.36, 4.86, 18.44], [-16.08, 2.46, 18.48], [-12.87, 4.53, 18.48], [-15.89, 5.87, 20.28], [-19.11, 1.12, 20.28], [-18.23, 6.01, 20.28], [-15.02, 0.99, 20.28], [-12.87, 4.53, 22.08], [-16.08, 2.46, 22.08], [-15.36, 4.86, 22.13], [-18.58, 2.14, 22.13], [-18.9, 5.99, 24.35], [-15.53, 0.63, 23.98], [-16.53, 5.22, 24.53], [-13.04, 0.56, 23.98], [-16.01, 1.57, 25.87], [-0.34, 5.77, 26.45], [-17.76, 2.96, 25.71], [-14.79, 3.6, 25.7], [-13.4, 0.01, 28.06], [-15.84, 4.74, 27.75], [-15.78, 0.29, 27.66], [-0.08, 0.76, 27.53], [-6.78, 1.5, 46.52], [-5.81, 6.44, 47.1], [-6.56, 5.32, 45.15], [-5.74, 3.03, 45.08], [-6.56, 1.82, 43.16], [-5.76, 6.5, 43.19], [-6.55, 5.32, 41.28], [-5.74, 3.02, 41.28], [-6.55, 1.82, 39.38], [-5.74, 6.52, 39.38], [-6.55, 5.32, 37.48], [-5.74, 3.02, 37.48], [-6.55, 1.82, 35.58], [-5.74, 6.52, 35.58], [-6.56, 5.3, 33.69], [-5.73, 3.0, 33.72], [-6.54, 1.78, 31.83], [-5.74, 6.47, 31.81], [-6.58, 5.14, 30.0], [-5.74, 2.94, 29.98], [-10.0, 3.83, 46.52], [-9.02, 1.78, 47.1], [-9.77, 0.66, 45.15], [-8.96, 5.36, 45.08], [-9.77, 4.15, 43.16], [-8.97, 1.84, 43.19], [-9.77, 0.66, 41.28], [-8.96, 5.35, 41.28], [-9.77, 4.16, 39.38], [-8.96, 1.86, 39.38], [-9.77, 0.66, 37.48], [-8.96, 5.35, 37.48], [-9.77, 4.16, 35.58], [-8.96, 1.86, 35.58], [-9.77, 0.69, 33.66], [-8.96, 5.39, 33.74], [-9.77, 4.2, 31.85], [-8.94, 1.93, 31.79], [-9.78, 0.68, 29.95], [-8.89, 5.47, 30.12], [-16.43, 1.5, 46.52], [-15.45, 6.44, 47.1], [-16.2, 5.32, 45.15], [-15.39, 3.03, 45.08], [-16.2, 1.82, 43.16], [-15.4, 6.5, 43.19], [-16.2, 5.32, 41.28], [-15.39, 3.02, 41.28], [-16.2, 1.82, 39.38], [-15.39, 6.52, 39.38], [-16.2, 5.32, 37.48], [-15.39, 3.02, 37.48], [-16.2, 1.82, 35.58], [-15.39, 6.52, 35.58], [-16.19, 5.35, 33.66], [-15.42, 3.04, 33.62], [-16.25, 1.92, 31.63], [-15.34, 6.67, 31.79], [-16.33, 5.16, 30.34], [-15.36, 3.14, 29.74], [-13.21, 6.16, 46.52], [-12.24, 4.11, 47.1], [-12.99, 2.99, 45.15], [-12.17, 0.7, 45.08], [-12.99, 6.48, 43.16], [-12.19, 4.17, 43.19], [-12.98, 2.99, 41.28], [-12.17, 0.69, 41.28], [-12.98, 6.49, 39.38], [-12.17, 4.19, 39.38], [-12.98, 2.99, 37.48], [-12.17, 0.69, 37.48], [-12.98, 6.49, 35.58], [-12.17, 4.19, 35.58], [-13.01, 3.05, 33.64], [-12.18, 0.75, 33.71], [-12.92, 6.65, 31.74], [-12.16, 4.34, 31.79], [-13.0, 3.12, 29.93], [-12.12, 0.92, 29.9], [-0.35, 3.83, 46.52], [-18.67, 1.78, 47.1], [-0.13, 0.66, 45.15], [-18.6, 5.36, 45.08], [-0.13, 4.15, 43.16], [-18.62, 1.84, 43.19], [-0.12, 0.66, 41.28], [-18.6, 5.35, 41.28], [-0.12, 4.16, 39.38], [-18.6, 1.86, 39.38], [-0.12, 0.66, 37.48], [-18.6, 5.35, 37.48], [-0.12, 4.16, 35.58], [-18.6, 1.86, 35.58], [-0.09, 0.62, 33.62], [-18.6, 5.3, 33.65], [-0.15, 4.0, 31.78], [-18.64, 1.72, 31.6], [-0.31, 0.33, 29.77], [-18.61, 5.15, 29.91], [-3.57, 6.16, 46.52], [-2.59, 4.11, 47.1], [-3.34, 2.99, 45.15], [-2.53, 0.7, 45.08], [-3.34, 6.48, 43.16], [-2.54, 4.17, 43.19], [-3.34, 2.99, 41.28], [-2.53, 0.69, 41.28], [-3.34, 6.49, 39.38], [-2.53, 4.19, 39.38], [-3.34, 2.99, 37.48], [-2.53, 0.69, 37.48], [-3.34, 6.49, 35.58], [-2.53, 4.19, 35.58], [-3.33, 2.92, 33.71], [-2.5, 0.64, 33.72], [-3.35, 6.34, 31.9], [-2.54, 4.05, 31.8], [-3.41, 2.67, 30.03], [-2.63, 0.46, 30.04]], "relaxed_positions_A": [[-12.13, 2.04, 6.66], [-8.92, 4.96, 6.66], [-9.84, 2.77, 7.31], [-6.64, 4.23, 7.31], [-9.44, 5.89, 8.54], [-12.65, 1.11, 8.55], [-11.76, 6.01, 8.61], [-8.55, 0.99, 8.62], [-6.42, 4.48, 10.4], [-9.64, 2.52, 10.39], [-8.9, 4.89, 10.41], [-12.12, 2.11, 10.41], [-12.15, 5.64, 12.58], [-8.93, 1.36, 12.58], [-9.65, 5.96, 12.62], [-6.44, 1.04, 12.62], [-9.46, 2.38, 14.43], [-12.68, 4.62, 14.43], [-11.8, 2.51, 14.43], [-8.59, 4.49, 14.43], [-6.44, 1.04, 16.23], [-9.65, 5.96, 16.23], [-8.93, 1.36, 16.27], [-12.15, 5.64, 16.27], [-12.15, 2.14, 18.44], [-8.93, 4.86, 18.44], [-9.65, 2.46, 18.48], [-6.44, 4.53, 18.48], [-9.46, 5.87, 20.28], [-12.68, 1.12, 20.28], [-11.8, 6.01, 20.28], [-8.59, 0.99, 20.28], [-6.44, 4.53, 22.08], [-9.65, 2.46, 22.08], [-8.93, 4.86, 22.13], [-12.15, 2.14, 22.13], [-12.05, 5.27, 24.48], [-8.71, 1.25, 24.17], [-9.7, 6.03, 24.28], [-6.18, 1.16, 24.49], [-9.49, 2.1, 26.01], [-12.62, 3.86, 26.05], [-11.75, 1.82, 25.92], [-8.68, 4.28, 25.94], [-6.56, 1.5, 28.24], [-9.83, 4.72, 28.04], [-8.92, 0.86, 27.73], [-12.31, 4.58, 28.13], [-5.7, 2.04, 6.66], [-2.49, 4.96, 6.66], [-3.41, 2.77, 7.31], [-0.21, 4.23, 7.31], [-3.01, 5.89, 8.54], [-6.22, 1.11, 8.55], [-5.33, 6.01, 8.61], [-2.12, 0.99, 8.62], [-19.28, 4.48, 10.4], [-3.21, 2.52, 10.39], [-2.47, 4.89, 10.41], [-5.69, 2.11, 10.41], [-5.72, 5.64, 12.58], [-2.5, 1.36, 12.58], [-3.22, 5.96, 12.62], [-0.01, 1.04, 12.62], [-3.03, 2.38, 14.43], [-6.25, 4.62, 14.43], [-5.37, 2.51, 14.43], [-2.15, 4.49, 14.43], [-0.01, 1.04, 16.23], [-3.22, 5.96, 16.23], [-2.5, 1.36, 16.27], [-5.72, 5.64, 16.27], [-5.72, 2.14, 18.44], [-2.5, 4.86, 18.44], [-3.22, 2.46, 18.48], [-0.01, 4.53, 18.48], [-3.03, 5.87, 20.28], [-6.25, 1.12, 20.28], [-5.37, 6.01, 20.28], [-2.15, 0.99, 20.28], [-0.01, 4.53, 22.08], [-3.22, 2.46, 22.08], [-2.5, 4.86, 22.13], [-5.72, 2.14, 22.13], [-5.81, 5.69, 24.3], [-2.41, 1.95, 24.56], [-3.46, 6.74, 23.73], [-19.3, 1.35, 24.41], [-3.07, 3.27, 26.18], [-6.4, 4.73, 26.17], [-5.32, 2.75, 26.21], [-2.59, 5.48, 25.82], [-18.46, 3.89, 27.84], [-3.33, 5.96, 28.27], [-2.24, 3.43, 28.24], [-5.85, 5.99, 27.93], [-18.56, 2.04, 6.66], [-15.35, 4.96, 6.66], [-16.27, 2.77, 7.31], [-13.07, 4.23, 7.31], [-15.87, 5.89, 8.54], [-19.08, 1.11, 8.55], [-18.19, 6.01, 8.61], [-14.98, 0.99, 8.62], [-12.85, 4.48, 10.4], [-16.07, 2.52, 10.39], [-15.33, 4.89, 10.41], [-18.55, 2.11, 10.41], [-18.58, 5.64, 12.58], [-15.36, 1.36, 12.58], [-16.08, 5.96, 12.62], [-12.87, 1.04, 12.62], [-15.89, 2.38, 14.43], [-19.11, 4.62, 14.43], [-18.23, 2.51, 14.43], [-15.02, 4.49, 14.43], [-12.87, 1.04, 16.23], [-16.08, 5.96, 16.23], [-15.36, 1.36, 16.27], [-18.58, 5.64, 16.27], [-18.58, 2.14, 18.44], [-15.36, 4.86, 18.44], [-16.08, 2.46, 18.48], [-12.87, 4.53, 18.48], [-15.89, 5.87, 20.28], [-19.11, 1.12, 20.28], [-18.23, 6.01, 20.28], [-15.02, 0.99, 20.28], [-12.87, 4.53, 22.08], [-16.08, 2.46, 22.08], [-15.36, 4.86, 22.13], [-18.58, 2.14, 22.13], [-18.83, 5.92, 24.42], [-15.52, 0.7, 23.99], [-16.41, 5.27, 24.52], [-13.04, 0.59, 24.0], [-16.02, 1.63, 25.89], [-0.34, 5.81, 26.46], [-17.82, 2.94, 25.67], [-14.8, 3.63, 25.71], [-13.44, 0.04, 28.06], [-15.69, 4.85, 27.77], [-15.84, 0.38, 27.69], [-0.15, 0.75, 27.53], [-6.8, 1.49, 46.52], [-5.82, 6.44, 47.1], [-6.57, 5.32, 45.14], [-5.76, 3.03, 45.08], [-6.57, 1.81, 43.16], [-5.77, 6.5, 43.19], [-6.57, 5.32, 41.28], [-5.76, 3.02, 41.28], [-6.57, 1.82, 39.37], [-5.76, 6.52, 39.37], [-6.57, 5.32, 37.47], [-5.76, 3.02, 37.47], [-6.57, 1.82, 35.57], [-5.76, 6.52, 35.57], [-6.58, 5.29, 33.69], [-5.75, 3.0, 33.71], [-6.56, 1.78, 31.83], [-5.75, 6.47, 31.8], [-6.58, 5.15, 30.0], [-5.75, 2.94, 29.98], [-10.01, 3.82, 46.52], [-9.04, 1.77, 47.1], [-9.79, 0.66, 45.14], [-8.98, 5.36, 45.08], [-9.79, 4.14, 43.16], [-8.99, 1.84, 43.19], [-9.78, 0.66, 41.28], [-8.97, 5.35, 41.28], [-9.78, 4.15, 39.37], [-8.97, 1.85, 39.37], [-9.78, 0.66, 37.47], [-8.97, 5.35, 37.47], [-9.78, 4.15, 35.57], [-8.97, 1.85, 35.57], [-9.78, 0.69, 33.66], [-8.98, 5.38, 33.73], [-9.78, 4.21, 31.83], [-8.96, 1.93, 31.77], [-9.79, 0.68, 29.94], [-8.9, 5.47, 30.09], [-16.44, 1.49, 46.52], [-15.47, 6.44, 47.1], [-16.22, 5.32, 45.14], [-15.41, 3.03, 45.08], [-16.22, 1.81, 43.16], [-15.42, 6.5, 43.19], [-16.21, 5.32, 41.28], [-15.4, 3.02, 41.28], [-16.21, 1.82, 39.37], [-15.4, 6.52, 39.37], [-16.21, 5.32, 37.47], [-15.4, 3.02, 37.47], [-16.21, 1.82, 35.57], [-15.4, 6.52, 35.57], [-16.2, 5.36, 33.66], [-15.43, 3.05, 33.61], [-16.27, 1.93, 31.64], [-15.34, 6.7, 31.79], [-16.33, 5.21, 30.34], [-15.39, 3.18, 29.74], [-13.23, 6.16, 46.52], [-12.25, 4.1, 47.1], [-13.0, 2.99, 45.14], [-12.19, 0.7, 45.08], [-13.0, 6.48, 43.16], [-12.2, 4.17, 43.19], [-13.0, 2.99, 41.28], [-12.19, 0.69, 41.28], [-13.0, 6.48, 39.37], [-12.19, 4.18, 39.37], [-13.0, 2.99, 37.47], [-12.19, 0.69, 37.47], [-13.0, 6.48, 35.57], [-12.19, 4.18, 35.57], [-13.01, 3.05, 33.63], [-12.19, 0.76, 33.7], [-12.92, 6.66, 31.73], [-12.18, 4.34, 31.77], [-13.0, 3.14, 29.92], [-12.14, 0.94, 29.89], [-0.37, 3.82, 46.52], [-18.68, 1.77, 47.1], [-0.14, 0.66, 45.14], [-18.62, 5.36, 45.08], [-0.14, 4.14, 43.16], [-18.63, 1.84, 43.19], [-0.14, 0.66, 41.28], [-18.62, 5.35, 41.28], [-0.14, 4.15, 39.37], [-18.62, 1.85, 39.37], [-0.14, 0.66, 37.47], [-18.62, 5.35, 37.47], [-0.14, 4.15, 35.57], [-18.62, 1.85, 35.57], [-0.12, 0.62, 33.62], [-18.61, 5.3, 33.62], [-0.18, 3.99, 31.77], [-18.65, 1.73, 31.59], [-0.35, 0.35, 29.79], [-18.62, 5.18, 29.9], [-3.58, 6.16, 46.52], [-2.61, 4.1, 47.1], [-3.36, 2.99, 45.14], [-2.54, 0.7, 45.08], [-3.36, 6.48, 43.16], [-2.56, 4.17, 43.19], [-3.35, 2.99, 41.28], [-2.54, 0.69, 41.28], [-3.35, 6.48, 39.37], [-2.54, 4.18, 39.37], [-3.35, 2.99, 37.47], [-2.54, 0.69, 37.47], [-3.35, 6.48, 35.57], [-2.54, 4.18, 35.57], [-3.35, 2.92, 33.71], [-2.51, 0.64, 33.71], [-3.38, 6.33, 31.91], [-2.56, 4.04, 31.79], [-3.44, 2.65, 30.04], [-2.66, 0.43, 30.03]], "largest_force_eV_per_A": 0.037}, "notes_on_the_results": {"warnings": ["The joined cell has rearranged, moving an atom of Ag in Ag₂GeS₃ by 3.0 Å, and another search could end elsewhere.", "The crystals have begun to react or mix, and the values include that. These atoms have lost at least half of their shortest bonds to their own crystal, and are bonded to the other: 1 S of Ag₂GeS₃ (from Ag to Al)."]}, "run_times": ["structure search with the learned potential PET-MAD and D3 (264 atoms): 698 s on 16 vCPUs (AMD EPYC).", "r²SCAN+rVV10 potentials and edges of a bulk crystal in our DFT code, 2 runs (2 to 12 atoms): 7 to 12 s each on 16 vCPUs (AMD EPYC).", "HSE06 band edges of a bulk crystal in our DFT code, 2 runs (2 to 12 atoms): 4 to 14 s each on 16 vCPUs (AMD EPYC).", "r²SCAN+rVV10 relaxation of a slab in our DFT code, 3 runs (120 to 264 atoms): 36 to 960 s each on 16 vCPUs (AMD EPYC).", "r²SCAN+rVV10 single point of a slab in our DFT code (264 atoms): 284 s on 60 vCPUs (Intel Xeon).", "r²SCAN+rVV10 single point of a slab in our DFT code, 2 runs (120 to 144 atoms): 45 to 252 s each on 16 vCPUs (AMD EPYC)."]}